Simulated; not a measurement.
{"material": "P2₁/c As₂Se₃(010) on F-43m SiC(110)", "family": "junctions of semiconductors and insulators", "design": {"substrate": "SiC", "film": "As2Se3", "fit": 1}, "method": "One abrupt interface between two stoichiometric slabs in vacuum, at 0 K, with the film strained to the substrate. Indices are on the axes of each space group's standard setting. Each crystal was relaxed beforehand in r²SCAN+rVV10 in VASP. The learned potential PET-MAD ranked its faces and endings, and with D3 chose the arrangement, and but for magnetic metals and some other magnets set the film's thinning and inner displacements and each slab's far face, which DFT holds as they are. r²SCAN+rVV10 in our DFT code (PAW, 480 eV, dipole correction) relaxed up to 6 Å on each side of the interface, and the same atoms of each slab alone, for up to three pairs of endings. The values are those of the pair with the highest work of separation less the cost of its two cuts, which is the potential's less what the bare slabs gain in DFT. Band edges are those of the unstrained bulk crystals in HSE06, plus any spin–orbit shift from r²SCAN in VASP, lined up by the atoms' potentials in each slab's middle, and followed to the interface along any field there.", "check_against_measurements": {"summary": "The valence offsets were compared with published measurements on 103 pairs, whatever face was measured, and the conduction offsets on 40, many of them derived from measured gaps. They were 0.91 and 0.93 eV off (root mean square). Half of the valence offsets were within 0.38 eV, but 19 missed by over 1 eV, and the worst by 3.9 eV. Sorted afterwards, those with a face that is said to be made neutral by a partly filled plane, or with a warning of a field, did no better than predicting no change, and those with a gap of over 6 eV were about 1.2 eV off. The work and the dipole are unchecked. About a fifth of the library was added after this comparison: most of its magnets, ordered alloys and semimetals, every crystal of over 24 atoms, and those with Pr, Nd or a noble gas.", "properties": {"valence offset": {"bar": "missed, with a mean error in a change of 0.92 eV, against a bar of 0.35 and 1.76 for predicting no change", "least_change_taken_as_resolved": "0.95 eV"}, "conduction offset": {"bar": "missed, with a mean error in a change of 0.70 eV, against a bar of 0.35 and 1.42 for predicting no change", "least_change_taken_as_resolved": "0.95 eV"}}}, "known_limit": "Our DFT code often warns that a k-mesh, which is shifted off Γ, lacks the crystal's symmetry. For 107 bulk crystals with that warning, the HSE06 gaps were within 0.1 eV of VASP's. Its effect on the slabs is untested.", "warnings": ["Nothing tests how far the two crystals would react in time, or whether this interface could be grown. Other faces, endings or oxygen contents can give very different values."], "caution": "Some of these results are doubtful; see the notes after them.", "substrate": {"formula": "SiC", "space_group": "F-43m", "lattice_lengths_A": [4.35, 4.35, 4.35], "face": "(110)", "cells_in_the_ending": 1, "outer_planes_before_relaxing": "SiC, SiC at 1.5 Å", "on_the_relaxed_bare_face": "each element's outermost atom lies at a depth of 0.0 Å for C and 0.2 Å for Si", "hse06_gap_eV": 2.22, "r2scan_rvv10_gap_without_spin_orbit_coupling_eV": 1.68, "spin_orbit_coupling_included": false, "bare_ionisation_energy_eV": 6.72, "bare_electron_affinity_eV": 4.49}, "film": {"formula": "As2Se3", "space_group": "P2_1/c", "lattice_lengths_A": [4.306, 9.982, 12.828], "face": "(010)", "cells_in_the_ending": 1, "outer_planes_before_relaxing": "Se₂, As₂Se at 1.0 Å, As₂Se at 2.2 Å, Se₂ at 3.0 Å", "on_the_relaxed_bare_face": "each element's outermost atom lies at a depth of 0.0 Å for Se and 0.8 Å for As", "note": "The lattice lengths are the unstrained crystal's, and the bare levels the strained film's.", "hse06_gap_eV": 1.96, "r2scan_rvv10_gap_without_spin_orbit_coupling_eV": 1.47, "spin_orbit_coupling_included": true, "bare_ionisation_energy_eV": 5.69, "bare_electron_affinity_eV": 3.73}, "fit": "1 cell of As₂Se₃(010) on 4 of SiC(110), with [100] along [001], in 53.5 Å² and 146 atoms; the film is strained by +1.8% and +0.8% in the plane and −0.5% along its normal", "values": {"valence_offset_eV": 0.81, "conduction_offset_eV": 0.55, "work_of_separation_J_per_m2": 0.95, "shortest_distance_across_A": 2.02, "interface_dipole_eV": -0.21, "alignment": "staggered (type II), with the lower conduction edge in SiC and the higher valence edge in As₂Se₃"}, "standard_errors": {}, "definitions": {"valence_offset_eV": "The film's valence edge less the substrate's.", "conduction_offset_eV": "The film's conduction edge less the substrate's.", "work_of_separation_J_per_m2": "The energy to part the interface into two relaxed slabs, with the film still strained.", "shortest_distance_across_A": "The shortest distance between an atom of the substrate and one of the film.", "interface_dipole_eV": "How far joining raises the film's levels against the substrate's, from where a common vacuum level puts them."}, "search": ["the learned potential PET-MAD, with D3's dispersion, relaxed 32 placings, and has a work of separation of 0.85 J/m² for this one", "SiC ends, before relaxing and in one cell of its face, in SiC, SiC at 1.5 Å", "As₂Se₃ ends, before relaxing and in one cell of its face, in Se₂, As₂Se at 1.0 Å, As₂Se at 2.2 Å, Se₂ at 3.0 Å"], "other_endings": [], "bonding": "shortest distance across 2.02 Å (Se–C, the film's atom first); contacts within 1.17 times their covalent radii and 0.7 Å of both atoms' shortest: Se–C 3.7 per nm² at 2.02 Å, As–Si 3.7 per nm² at 2.40–2.41 Å, Se–Si 1.9 per nm² at 2.67 Å", "structure": {"cell_A": [[0.0, 4.35, 0.0], [-12.305, 0.0, 0.0], [0.0, 0.0, 56.0]], "symbols": "Si C Si C Si C Si C Si C Si C Si C Si C Si C Si C Si C Si C Si C Si C Si C Si C Si C Si C Si C Si C Si C Si C Si C Si C Si C Si C Si C Si C Si C Si C Si C Si C Si C Si C Si C Si C Si C Si C Si C Si C Si C Si C Si C Si C Si C Si C Si C Si C Se Se As As Se Se As As Se Se Se Se As As Se Se As As Se Se Se Se As As Se Se As As Se Se Se Se As As Se Se As As Se Se Se Se As As Se Se As As Se Se", "substrate_atoms": 96, "positions_from_the_learned_potential_A": [[-7.69, 1.95, 6.98], [-9.23, 1.13, 6.74], [-9.23, 0.0, 8.21], [-7.69, 3.29, 8.24], [-7.69, 2.17, 9.82], [-9.23, 1.08, 9.79], [-9.23, 0.0, 11.33], [-7.69, 3.27, 11.33], [-7.69, 2.18, 12.87], [-9.23, 1.09, 12.87], [-9.23, 0.0, 14.41], [-7.69, 3.26, 14.41], [-7.69, 2.18, 15.94], [-9.23, 1.09, 15.94], [-9.23, 0.0, 17.48], [-7.69, 3.26, 17.48], [-7.69, 2.17, 19.02], [-9.23, 1.08, 19.03], [-9.22, 4.33, 20.56], [-7.69, 3.22, 20.56], [-7.69, 2.12, 22.13], [-9.26, 1.05, 22.13], [-9.17, 4.21, 23.63], [-7.69, 3.23, 23.53], [-4.62, 1.95, 6.98], [-6.15, 1.13, 6.74], [-6.15, 0.0, 8.21], [-4.62, 3.29, 8.24], [-4.62, 2.17, 9.82], [-6.15, 1.08, 9.79], [-6.15, 0.0, 11.33], [-4.62, 3.27, 11.33], [-4.61, 2.18, 12.87], [-6.15, 1.09, 12.87], [-6.15, 0.0, 14.41], [-4.61, 3.26, 14.41], [-4.61, 2.18, 15.94], [-6.15, 1.09, 15.94], [-6.15, 0.0, 17.48], [-4.61, 3.26, 17.48], [-4.62, 2.17, 19.01], [-6.15, 1.08, 19.03], [-6.16, 4.33, 20.57], [-4.61, 3.27, 20.55], [-4.62, 2.16, 22.04], [-6.12, 1.05, 22.14], [-6.21, 4.21, 23.65], [-4.55, 3.23, 23.59], [-1.54, 1.95, 6.98], [-3.08, 1.13, 6.74], [-3.08, 0.0, 8.21], [-1.54, 3.29, 8.24], [-1.54, 2.17, 9.82], [-3.08, 1.08, 9.79], [-3.08, 0.0, 11.33], [-1.54, 3.27, 11.33], [-1.54, 2.18, 12.87], [-3.08, 1.09, 12.87], [-3.08, 0.0, 14.41], [-1.54, 3.26, 14.41], [-1.54, 2.18, 15.94], [-3.08, 1.09, 15.94], [-3.08, 0.0, 17.48], [-1.54, 3.26, 17.48], [-1.54, 2.18, 19.02], [-3.08, 1.1, 19.01], [-3.07, 0.01, 20.54], [-1.54, 3.28, 20.55], [-1.54, 2.27, 22.15], [-3.07, 1.15, 22.06], [-3.07, 0.04, 23.53], [-1.54, 3.44, 23.64], [-10.77, 1.95, 6.98], [-0.0, 1.13, 6.74], [-0.0, 0.0, 8.21], [-10.77, 3.29, 8.24], [-10.77, 2.17, 9.82], [-0.0, 1.08, 9.79], [-0.0, 0.0, 11.33], [-10.77, 3.27, 11.33], [-10.77, 2.18, 12.87], [0.0, 1.09, 12.87], [-12.3, 0.0, 14.41], [-10.77, 3.26, 14.41], [-10.77, 2.18, 15.94], [-12.3, 1.09, 15.94], [-12.3, 0.0, 17.48], [-10.77, 3.26, 17.48], [-10.76, 2.17, 19.01], [-0.0, 1.1, 19.01], [-0.01, 0.02, 20.53], [-10.77, 3.27, 20.54], [-10.76, 2.16, 22.04], [-0.01, 1.15, 22.06], [-0.01, 0.03, 23.52], [-10.83, 3.24, 23.59], [-4.47, 1.05, 49.26], [-9.98, 1.02, 49.11], [-2.8, 3.83, 48.42], [-11.66, 3.81, 48.29], [-7.26, 3.04, 48.22], [-1.1, 0.87, 47.3], [-5.52, 1.63, 47.19], [-8.91, 1.66, 47.07], [-3.86, 3.21, 46.37], [-10.61, 3.21, 46.2], [-7.02, 3.49, 44.32], [-1.47, 3.51, 44.05], [-8.73, 0.68, 43.46], [-12.12, 0.72, 43.25], [-4.21, 1.5, 43.23], [-10.37, 3.66, 42.24], [-5.96, 2.9, 42.23], [-2.57, 2.86, 42.01], [-7.63, 1.35, 41.43], [-0.88, 1.31, 41.15], [-4.54, 1.14, 39.36], [-10.08, 1.11, 39.09], [-2.85, 3.95, 38.49], [-11.74, 3.91, 38.28], [-7.35, 3.13, 38.27], [-1.19, 0.96, 37.28], [-5.61, 1.73, 37.26], [-9.0, 1.77, 37.05], [-3.94, 3.28, 36.46], [-10.69, 3.32, 36.18], [-7.02, 3.49, 34.39], [-1.47, 3.51, 34.12], [-8.73, 0.68, 33.53], [-12.12, 0.72, 33.31], [-4.21, 1.5, 33.3], [-10.37, 3.66, 32.31], [-5.96, 2.9, 32.29], [-2.57, 2.86, 32.08], [-7.63, 1.35, 31.5], [-0.88, 1.31, 31.22], [-5.09, 2.19, 29.04], [-11.14, 0.08, 28.59], [-3.71, 0.36, 29.44], [-0.58, 3.1, 28.4], [-7.67, 2.0, 26.65], [-2.34, 0.29, 27.49], [-5.86, 0.61, 25.89], [-9.47, 0.63, 25.85], [-3.96, 1.98, 25.09], [-11.39, 1.99, 25.09]], "relaxed_positions_A": [[-7.69, 1.95, 6.98], [-9.23, 1.13, 6.74], [-9.23, 0.0, 8.21], [-7.69, 3.29, 8.24], [-7.69, 2.17, 9.82], [-9.23, 1.08, 9.79], [-9.23, 0.0, 11.33], [-7.69, 3.27, 11.33], [-7.69, 2.18, 12.87], [-9.23, 1.09, 12.87], [-9.23, 0.0, 14.41], [-7.69, 3.26, 14.41], [-7.69, 2.18, 15.94], [-9.23, 1.09, 15.94], [-9.23, 0.0, 17.48], [-7.69, 3.26, 17.48], [-7.69, 2.17, 19.02], [-9.23, 1.08, 19.03], [-9.22, 4.33, 20.57], [-7.69, 3.22, 20.57], [-7.7, 2.13, 22.16], [-9.26, 1.04, 22.14], [-9.17, 4.19, 23.64], [-7.7, 3.2, 23.6], [-4.62, 1.95, 6.98], [-6.15, 1.13, 6.74], [-6.15, 0.0, 8.21], [-4.62, 3.29, 8.24], [-4.62, 2.17, 9.82], [-6.15, 1.08, 9.79], [-6.15, 0.0, 11.33], [-4.62, 3.27, 11.33], [-4.61, 2.18, 12.87], [-6.15, 1.09, 12.87], [-6.15, 0.0, 14.41], [-4.61, 3.26, 14.41], [-4.61, 2.18, 15.94], [-6.15, 1.09, 15.94], [-6.15, 0.0, 17.48], [-4.61, 3.26, 17.48], [-4.62, 2.18, 19.02], [-6.16, 1.08, 19.03], [-6.17, 4.33, 20.58], [-4.62, 3.27, 20.56], [-4.63, 2.16, 22.07], [-6.13, 1.04, 22.15], [-6.22, 4.2, 23.67], [-4.56, 3.23, 23.62], [-1.54, 1.95, 6.98], [-3.08, 1.13, 6.74], [-3.08, 0.0, 8.21], [-1.54, 3.29, 8.24], [-1.54, 2.17, 9.82], [-3.08, 1.08, 9.79], [-3.08, 0.0, 11.33], [-1.54, 3.27, 11.33], [-1.54, 2.18, 12.87], [-3.08, 1.09, 12.87], [-3.08, 0.0, 14.41], [-1.54, 3.26, 14.41], [-1.54, 2.18, 15.94], [-3.08, 1.09, 15.94], [-3.08, 0.0, 17.48], [-1.54, 3.26, 17.48], [-1.54, 2.18, 19.03], [-3.08, 1.09, 19.02], [-3.07, 0.01, 20.55], [-1.54, 3.28, 20.56], [-1.55, 2.27, 22.17], [-3.08, 1.15, 22.08], [-3.09, 0.03, 23.55], [-1.55, 3.43, 23.68], [-10.77, 1.95, 6.98], [-0.0, 1.13, 6.74], [-0.0, 0.0, 8.21], [-10.77, 3.29, 8.24], [-10.77, 2.17, 9.82], [-0.0, 1.08, 9.79], [-0.0, 0.0, 11.33], [-10.77, 3.27, 11.33], [-10.77, 2.18, 12.87], [0.0, 1.09, 12.87], [-12.3, 0.0, 14.41], [-10.77, 3.26, 14.41], [-10.77, 2.18, 15.94], [-12.3, 1.09, 15.94], [-12.3, 0.0, 17.48], [-10.77, 3.26, 17.48], [-10.76, 2.17, 19.02], [-0.0, 1.1, 19.02], [-0.01, 0.01, 20.55], [-10.77, 3.27, 20.56], [-10.76, 2.16, 22.06], [-0.01, 1.15, 22.08], [-0.02, 0.02, 23.53], [-10.84, 3.24, 23.62], [-4.5, 0.93, 49.18], [-10.01, 0.91, 49.03], [-2.83, 3.72, 48.34], [-11.68, 3.7, 48.21], [-7.28, 2.92, 48.14], [-1.12, 0.76, 47.22], [-5.55, 1.52, 47.11], [-8.94, 1.55, 46.99], [-3.88, 3.09, 46.29], [-10.64, 3.1, 46.12], [-7.05, 3.38, 44.24], [-1.5, 3.4, 43.97], [-8.75, 0.57, 43.38], [-12.14, 0.61, 43.16], [-4.24, 1.39, 43.15], [-10.4, 3.55, 42.16], [-5.99, 2.79, 42.14], [-2.59, 2.75, 41.93], [-7.65, 1.24, 41.35], [-0.9, 1.2, 41.07], [-4.57, 1.03, 39.28], [-10.1, 1.0, 39.01], [-2.87, 3.84, 38.41], [-11.77, 3.8, 38.2], [-7.38, 3.02, 38.19], [-1.22, 0.84, 37.2], [-5.63, 1.62, 37.18], [-9.02, 1.66, 36.97], [-3.96, 3.17, 36.38], [-10.71, 3.21, 36.1], [-7.05, 3.38, 34.31], [-1.5, 3.4, 34.04], [-8.75, 0.57, 33.45], [-12.14, 0.61, 33.23], [-4.24, 1.39, 33.22], [-10.4, 3.55, 32.23], [-5.99, 2.79, 32.21], [-2.59, 2.75, 32.0], [-7.65, 1.24, 31.42], [-0.9, 1.2, 31.14], [-5.02, 2.12, 29.02], [-10.95, 0.2, 28.49], [-3.6, 0.35, 29.34], [-0.4, 3.21, 28.33], [-7.68, 1.93, 26.79], [-2.2, 0.36, 27.44], [-5.87, 0.59, 25.92], [-9.49, 0.64, 25.89], [-3.99, 2.0, 25.12], [-11.39, 2.02, 25.13]], "largest_force_eV_per_A": 0.052}, "notes_on_the_results": {"warnings": ["The joined cell has rearranged, moving an atom of Se in As₂Se₃ by 1.9 Å, and another search could end elsewhere.", "The crystals have begun to react or mix, and the values include that. These atoms have lost at least half of their shortest bonds to their own crystal, and are bonded to the other: 2 Se of As₂Se₃ (from As to C)."]}, "run_times": ["structure search with the learned potential PET-MAD and D3 (146 atoms): 497 s on 16 vCPUs (Intel Xeon).", "r²SCAN+rVV10 potentials and edges of a bulk crystal in our DFT code, 2 runs (2 to 20 atoms): 6 to 7 s each on 16 vCPUs (AMD EPYC, Intel Xeon).", "HSE06 band edges of a bulk crystal in our DFT code, 2 runs (2 to 20 atoms): 8 to 35 s each on 16 vCPUs (AMD EPYC, Intel Xeon).", "r²SCAN+rVV10 relaxation of a slab in our DFT code, 3 runs (50 to 146 atoms): 71 to 466 s each on 16 vCPUs (Intel Xeon).", "r²SCAN+rVV10 single point of a slab in our DFT code, 3 runs (50 to 146 atoms): 47 to 306 s each on 16 vCPUs (Intel Xeon)."]}